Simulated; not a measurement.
{"formula": "YAu2(SO4)4", "space_group": "C2/m", "property": "orbital make-up of the electronic states", "method": {"name": "r²SCAN, with Löwdin's projections of the states", "program": "our DFT code", "known_error": "In our tests on 61 crystals, our DFT code and VASP agreed within 0.05 eV on a centre and 1 point on a share nine times in ten, but another choice of orbitals often changes a share by 10 to 60% of itself, and typically moves a centre by 0.1 eV, or by 0.3 for an early metal's d and 0.7 for a metal's p."}, "notes": ["Our DFT code projects the states on free atoms' orbitals, made orthogonal by Löwdin's method, and our own script averages over energy, so counts and shares are approximate.", "A shell's centre is the mean energy of the middle 80% of its filled states, over all its element's atoms, and its marks are the means around their 10% and 90% points. Its count includes its share of the bonds, so a formally empty shell has one too.", "What a shell has below the lowest energy that is counted, as in the 2s bands of N, O and F, is left out, so its count can be short.", "Energies are from the valence-band top, and states are counted down to −12 eV. A shell may have gaps between its marks, so its centre is a mean and needn't be a level. Weight in a distant band can pull a mark far out, and the centre too.", "The shares of the highest filled and the lowest empty state are means over any states that are degenerate with them. Those within 0.3 eV can differ, since a flatter band nearby can outweigh that state.", "The rest of the states lies in shells that aren't named, such as most elements' outer s, or in no orbital, as between the atoms. Most metals' empty p shells aren't projected on, so their neighbours' counts and shares take in part of that weight.", "The d shell of Y is wide enough to take in part of the neighbours' states, so its weight in the filled states can be too high.", "These states are calculated without spin–orbit coupling, which would split Au 5d.", "The remaining notes are on the crystal's structure and ground state.", "r²SCAN can choose the wrong magnetic order, or give one to a crystal that really has none."], "caution": "The crystal's structure or ground state is in some doubt; see the notes after the results.", "structure": {"cell": {"a": 8.845, "b": 8.86, "c": 8.578, "beta": 108.41}, "sites": [["Y", "2a", 0, 0, 0], ["Au", "2c", 0, 0, 0.5], ["Au", "2d", 0, 0.5, 0.5], ["S", "8j", 0.1724, 0.2509, 0.7435], ["O", "8j", 0.0238, 0.3496, 0.6801], ["O", "8j", 0.1409, 0.1581, 0.8699], ["O", "8j", 0.1873, 0.1582, 0.605], ["O", "8j", 0.1863, 0.1548, 0.1968]], "relaxed_in": "r²SCAN", "starting_structure": "a guess, made by putting other elements into another crystal's structure, and relaxing or resizing it with learned potentials"}, "values": {"filled_shells": {"Y 4d": {"electrons_per_atom": 1.1, "centre_eV": -6.45, "lower_mark_eV": -10.2, "upper_mark_eV": -2.9}, "Au 5d": {"electrons_per_atom": 9.1, "centre_eV": -4.11, "lower_mark_eV": -7.5, "upper_mark_eV": -2.2}, "S 3p": {"electrons_per_atom": 1.2, "centre_eV": -7.85, "lower_mark_eV": -9.2, "upper_mark_eV": -4.6}, "O 2p": {"electrons_per_atom": 4.8, "centre_eV": -4.68, "lower_mark_eV": -8.8, "upper_mark_eV": -2.0}}, "shares_within_0.3_eV_of_the_valence_band_top_percent": {"O 2p": 52, "Au 5d": 41, "S 3p": 1, "Y 4d": 1, "the rest": 5}, "shares_within_0.3_eV_of_the_conduction_band_bottom_percent": {"O 2p": 48, "Au 5d": 42, "S 3p": 2, "Y 4d": 1, "the rest": 7}, "shares_of_the_highest_filled_state_percent": {"O 2p": 56, "Au 5d": 39, "S 3p": 1, "the rest": 4}, "shares_of_the_lowest_empty_state_percent": {"O 2p": 46, "Au 5d": 42, "Y 4d": 2, "S 3p": 2, "the rest": 8}, "other_spins_edge_below_the_valence_band_top_eV": 1.52, "other_spins_edge_above_the_conduction_band_bottom_eV": 0.0, "top_and_bottom_have_opposite_spins": true}, "ground_state": {"method": "r²SCAN", "program": "our DFT code", "energy_above_hull_meV_per_atom": 16, "magnetic_order": "ferromagnetic", "kind_of_order_is_decided_in_this_method": false}, "notes_on_the_results": {"notes": ["The remaining notes are on the crystal's structure and ground state.", "The magnetic order is undecided, since the lowest states are too close to rank with confidence.", "The gap depends on the order: in r²SCAN and on the same k-points, another state, with opposed spins and no net moment, has a gap that is 0.08 eV wider.", "Without a U, the gap in r²SCAN of a compound with moments on an open d shell can be several times too narrow."]}, "run_times": {"this_property": ["Our DFT code, r²SCAN single point with density of states (23 atoms, 100 k-points, 567-point k-mesh for the density of states, spin-polarised): 2.5 min on 16 vCPUs (Intel Xeon)."]}}